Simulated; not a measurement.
{"material": "Cmcm ZrSi₂(001) on Ia-3 Y₂O₃(110)", "family": "metals on semiconductors and insulators", "design": {"substrate": "Y2O3", "film": "ZrSi2", "fit": 1}, "method": "One abrupt interface between two stoichiometric slabs in vacuum, at 0 K, with the film strained to the substrate. Indices are on the axes of each space group's standard setting. Each crystal was relaxed beforehand in r²SCAN+rVV10 in VASP. The learned potential PET-MAD ranked its faces and endings, and with D3 chose the arrangement, and but for magnetic metals and some other magnets set the film's thinning and inner displacements and each slab's far face, which DFT holds as they are. r²SCAN+rVV10 in our DFT code (PAW, 480 eV, dipole correction) relaxed up to 6 Å on each side of the interface, and the same atoms of each slab alone, for up to three pairs of endings. The values are those of the pair with the highest work of separation less the cost of its two cuts, which is the potential's less what the bare slabs gain in DFT. Band edges are those of the unstrained bulk crystals in HSE06, plus any spin–orbit shift from r²SCAN in VASP, lined up by the atoms' potentials in each slab's middle, and followed to the interface along any field there.", "check_against_measurements": {"summary": "The barriers were compared with published measurements on 249 pairs, whatever face was measured and with a pair's two barriers related by its measured gap, and were 0.45 eV off for electrons and 0.53 for holes (root mean square), with the largest misses on wide gaps. Their differences between two substrates under one metal beat predicting none, though for electrons only narrowly without the gaps of over 5 eV, but those between two metals on one substrate didn't: they were 0.44 eV off against 0.38, though 70% of those measured at 0.2 eV or more had the right sign. The works were compared with those of 62 pairs, mostly from liquid drops on ceramics or glass and then raised by 28% (the median by which the solid metals' calculated surface energies exceed their liquids' measured surface tensions), and were 0.76 J/m² too high on average, most of all on nitrides, SiC and diamond, and their differences were worse than predicting none (1.04 against 0.54 J/m²). The dipole is unchecked. Where two metals' barriers were calculated to differ by 0.65 eV or more, the measured difference was typically a third of that, so a ranking of metals is the calculation's, and may not hold in real contacts. The 25 electron barriers that were calculated at 0.6 eV or less, with 1.5 eV or more for holes, were 0.5 eV too low on average. About a fifth of the library was added after this comparison: most of its magnets, ordered alloys and semimetals, every crystal of over 24 atoms, and those with Pr, Nd or a noble gas. Eleven electron barriers with those metals, seven of them Cr's, were then 0.77 eV off, or 0.43 without Cr on BN, which was 2.2 eV too low. Three more were stopped unfinished.", "properties": {"electron barrier": {"bar": "missed, with an error in a change of substrate of 0.63 eV, against a bar of 0.40 and 1.31 for predicting no change", "least_change_taken_as_resolved": "0.65 eV"}, "hole barrier": {"bar": "missed, with an error in a change of substrate of 0.80 eV, against a bar of 0.40 and 1.71 for predicting no change", "least_change_taken_as_resolved": "0.8 eV"}}, "failed": {"a barrier's change between two metals on one substrate": "an error of 0.44 eV, against a bar of 0.40 and 0.38 for predicting no change", "work of separation": "an error in a change of 1.04 J/m², against a bar of 0.45 and 0.54 for predicting no change"}}, "known_limit": "Against measurements of liquid metals on crystals with a gap, this method's works of separation did worse than predicting no change. They are those of ideal, clean faces, and can be many times the measured ones, above all on diamond, SiC and nitrides.", "warnings": ["Only those faces of Y₂O₃ that have small cells were tried, so it may have one of lower energy.", "Nothing tests how far the two crystals would react in time, or whether this interface could be grown. Other faces, endings or oxygen contents can give very different values."], "substrate": {"formula": "Y2O3", "space_group": "Ia-3", "lattice_lengths_A": [10.585, 10.585, 10.585], "face": "(110)", "cells_in_the_ending": 1, "outer_planes_before_relaxing": "Y₃O₃, YO₃ at 0.4 Å, YO₃ at 1.9 Å, Y₃O₂ at 2.2 Å", "on_the_relaxed_bare_face": "each element's outermost atom lies at a depth of 0.0 Å for O and 0.1 Å for Y", "hse06_gap_eV": 5.68, "r2scan_rvv10_gap_without_spin_orbit_coupling_eV": 4.61, "spin_orbit_coupling_included": true, "bare_ionisation_energy_eV": 5.92, "bare_electron_affinity_eV": 0.25}, "film": {"formula": "ZrSi2", "space_group": "Cmcm", "lattice_lengths_A": [3.682, 14.811, 3.664], "face": "(001)", "cells_in_the_ending": 1, "outer_planes_before_relaxing": "ZrSi₂, ZrSi₂ at 1.8 Å", "on_the_relaxed_bare_face": "each element's outermost atom lies at a depth of 0.0 Å for Si and 0.2 Å for Zr", "note": "The lattice lengths are the unstrained crystal's, and the bare levels the strained film's.", "bare_work_function_eV": 4.43}, "fit": "3 cells of ZrSi₂(001) on 1 of Y₂O₃(110), with [310] along [1-1-1], in 79.2 Å² and 163 atoms; the film is strained by +1.1% and −4.2% in the plane and +1.2% along its normal", "values": {"electron_barrier_eV": 1.6, "hole_barrier_eV": 4.08, "work_of_separation_J_per_m2": 1.47, "shortest_distance_across_A": 1.78, "interface_dipole_eV": 2.58}, "standard_errors": {"work_of_separation_J_per_m2": 0.01, "electron_barrier_eV": 0.05, "hole_barrier_eV": 0.05, "interface_dipole_eV": 0.03}, "definitions": {"electron_barrier_eV": "The substrate's conduction edge less the Fermi level.", "hole_barrier_eV": "The Fermi level less the substrate's valence edge.", "work_of_separation_J_per_m2": "The energy to part the interface into two relaxed slabs, with the film still strained.", "shortest_distance_across_A": "The shortest distance between an atom of the substrate and one of the film.", "interface_dipole_eV": "How far joining raises the film's levels against the substrate's, from where a common vacuum level puts them.", "standard_errors": "Rough allowances for tied endings, a field in a slab, charge in r²SCAN's bands or a semimetal's gap on the k-mesh. They aren't statistical, and leave out the method's own error."}, "search": ["the learned potential PET-MAD, with D3's dispersion, relaxed 32 placings of 2 pairs of endings, and has a work of separation of 1.73 J/m² for this one", "Y₂O₃ ends, before relaxing and in one cell of its face, in Y₃O₃, YO₃ at 0.4 Å, YO₃ at 1.9 Å, Y₃O₂ at 2.2 Å", "ZrSi₂ ends, before relaxing and in one cell of its face, in ZrSi₂, ZrSi₂ at 1.8 Å"], "other_endings": ["in the same DFT with Y₂O₃ ending in YO₃, Y₃O₂ at 0.4 Å, O at 0.6 Å, Y₃O₃ at 2.1 Å, which ranks 0.03 J/m² behind: electron barrier 1.51 eV, hole barrier 4.17 eV, dipole +2.51 eV and work of separation 1.44 J/m², with a bare ionisation energy of 6.09 eV for Y₂O₃ and Si–O nearest across (its joined cell's furthest atom, of O, moved 0.66 Å)", "another pair of endings ties with the first, in this ranking or in the potential's alone, so its values could have come first"], "bonding": "shortest distance across 1.78 Å (Si–O, the film's atom first); contacts within 1.17 times their covalent radii and 0.7 Å of both atoms' shortest: Si–O 1.3 per nm² at 1.78 Å, Zr–O 3.8 per nm² at 2.18–2.27 Å, Si–Y 6.3 per nm² at 2.76–3.18 Å", "structure": {"cell_A": [[9.167, 0.0, 0.0], [-3.056, 8.643, 0.0], [0.0, 0.0, 44.8]], "symbols": "O Y O O Y Y O O Y O Y O O O Y Y O O O Y O Y O O Y Y O O Y O Y O O O Y Y O O O Y O Y O O Y Y O O Y O Y O O O Y Y O O O Y O Y O O Y Y O O Y O Y O O O Y Y O O O Y O Y O O Y Y O O Y O Y O O O Y Y O O O Y Zr Si Si Zr Si Si Zr Si Si Zr Si Si Zr Si Si Zr Si Si Zr Si Si Zr Si Si Zr Si Si Zr Si Si Zr Si Si Zr Si Si Zr Si Si Zr Si Si Zr Si Si Zr Si Si Zr Si Si Zr Si Si Zr Si Si Zr Si Si Zr Si Si", "substrate_atoms": 100, "positions_from_the_learned_potential_A": [[0.86, 4.26, 7.01], [4.31, 0.22, 7.19], [3.83, 2.34, 7.07], [6.65, 5.92, 7.22], [1.54, 2.23, 7.37], [4.61, 6.53, 7.4], [2.45, 6.98, 7.27], [-0.66, 1.96, 7.58], [-1.24, 4.17, 7.55], [2.27, 0.02, 7.61], [1.72, 5.35, 8.71], [5.25, 7.83, 8.95], [5.25, 0.82, 9.01], [4.04, 5.23, 8.99], [4.41, 3.0, 9.1], [-1.72, 7.27, 9.02], [6.6, 3.38, 9.25], [2.09, 3.11, 9.29], [-0.47, 5.4, 9.25], [7.48, 1.26, 9.35], [-0.73, 8.54, 10.66], [4.38, 6.63, 10.78], [2.06, 6.44, 10.74], [-0.46, 2.31, 10.93], [-1.51, 4.33, 11.0], [4.58, 0.0, 11.01], [6.59, 6.34, 11.06], [4.05, 2.21, 11.23], [1.74, 2.03, 11.23], [6.85, 0.08, 11.32], [-1.33, 7.42, 12.62], [6.58, 3.24, 12.7], [4.05, 5.59, 12.71], [-0.47, 5.26, 12.78], [1.73, 5.68, 12.86], [7.84, 1.36, 12.86], [2.06, 3.47, 12.95], [0.86, 7.84, 13.02], [0.86, 0.81, 13.03], [4.38, 3.38, 13.11], [3.92, 8.64, 14.42], [7.44, 4.46, 14.49], [-2.33, 6.71, 14.5], [3.78, 1.84, 14.65], [4.58, 6.48, 14.74], [1.53, 2.16, 14.74], [-0.73, 2.48, 14.82], [2.33, 6.25, 14.97], [1.73, 8.5, 14.98], [5.25, 4.33, 15.05], [7.84, 0.94, 16.36], [2.19, 3.52, 16.44], [-0.86, 5.12, 16.45], [0.99, 0.85, 16.52], [-1.73, 7.28, 16.61], [4.38, 2.96, 16.61], [0.47, 7.7, 16.69], [5.12, 7.38, 16.76], [5.64, 1.08, 16.77], [1.33, 5.54, 16.85], [5.38, 4.23, 18.16], [1.33, 2.3, 18.23], [8.17, 2.12, 18.24], [2.58, 6.62, 18.4], [4.58, 0.0, 18.48], [-1.53, 4.32, 18.48], [3.53, 2.02, 18.56], [-2.06, 6.52, 18.72], [4.78, 6.34, 18.72], [0.73, 4.41, 18.8], [4.77, 3.1, 20.11], [0.46, 7.57, 20.22], [1.0, 1.28, 20.23], [5.62, 0.93, 20.34], [7.82, 1.36, 20.29], [1.72, 5.68, 20.32], [5.13, 7.79, 20.4], [6.97, 3.55, 20.58], [3.87, 5.09, 20.46], [-1.74, 7.7, 20.56], [0.87, 4.34, 21.99], [4.31, 0.09, 22.01], [3.75, 2.33, 22.04], [6.92, 6.14, 22.16], [1.49, 2.16, 22.23], [4.62, 6.39, 22.16], [2.39, 6.86, 22.27], [8.44, 1.98, 22.38], [-1.3, 4.2, 22.57], [2.14, 0.03, 22.58], [1.85, 5.32, 23.77], [5.29, 7.85, 23.62], [5.09, 0.67, 24.19], [3.99, 4.94, 23.63], [4.36, 2.94, 24.1], [-1.84, 7.38, 24.03], [6.69, 3.19, 24.3], [1.85, 3.03, 24.47], [-0.3, 5.78, 24.32], [7.27, 0.97, 23.89], [-0.03, 6.0, 37.54], [7.82, 0.44, 37.79], [2.32, 0.02, 37.51], [0.52, 1.29, 35.84], [1.73, 6.92, 35.77], [-1.77, 7.23, 35.81], [-0.04, 6.0, 33.92], [8.04, 0.29, 33.94], [2.27, 0.05, 33.9], [0.53, 1.28, 32.09], [1.67, 6.96, 32.09], [-1.77, 7.23, 32.08], [-0.04, 5.98, 30.24], [8.0, 0.34, 30.2], [2.27, 0.04, 30.27], [0.55, 1.32, 28.3], [1.61, 6.98, 28.37], [-1.74, 7.21, 28.35], [-0.06, 5.87, 26.47], [7.83, 0.46, 26.54], [-0.77, 8.62, 26.64], [7.1, 3.12, 37.54], [2.73, 6.21, 37.79], [6.39, 5.78, 37.51], [4.59, 7.05, 35.84], [-0.31, 4.04, 35.77], [5.36, 4.35, 35.81], [7.09, 3.12, 33.92], [2.94, 6.05, 33.94], [6.35, 5.81, 33.9], [4.61, 7.04, 32.09], [-0.37, 4.07, 32.09], [5.36, 4.35, 32.08], [7.11, 3.13, 30.26], [2.9, 6.08, 30.22], [6.35, 5.82, 30.28], [4.57, 7.07, 28.36], [-0.32, 4.01, 28.36], [5.41, 4.38, 28.39], [7.13, 3.2, 26.41], [2.75, 6.21, 26.47], [6.33, 5.86, 26.68], [5.06, 0.24, 37.54], [0.69, 3.32, 37.79], [4.35, 2.9, 37.51], [2.56, 4.17, 35.84], [6.82, 1.16, 35.77], [3.32, 1.47, 35.81], [5.06, 0.24, 33.92], [0.91, 3.17, 33.94], [4.31, 2.93, 33.9], [2.57, 4.16, 32.09], [6.76, 1.19, 32.09], [3.32, 1.47, 32.08], [5.06, 0.23, 30.26], [0.87, 3.19, 30.23], [4.32, 2.92, 30.26], [2.54, 4.15, 28.35], [6.67, 1.28, 28.37], [3.33, 1.38, 28.38], [5.04, 0.26, 26.36], [1.05, 3.14, 26.05], [4.38, 2.88, 26.89]], "relaxed_positions_A": [[0.86, 4.26, 7.01], [4.31, 0.22, 7.19], [3.83, 2.34, 7.07], [6.65, 5.92, 7.22], [1.54, 2.23, 7.37], [4.61, 6.53, 7.4], [2.45, 6.98, 7.27], [-0.66, 1.96, 7.58], [-1.24, 4.17, 7.55], [2.27, 0.02, 7.61], [1.72, 5.35, 8.71], [5.25, 7.83, 8.95], [5.25, 0.82, 9.01], [4.04, 5.23, 8.99], [4.41, 3.0, 9.1], [-1.72, 7.27, 9.02], [6.6, 3.38, 9.25], [2.09, 3.11, 9.29], [-0.47, 5.4, 9.25], [7.48, 1.26, 9.35], [-0.73, 8.54, 10.66], [4.38, 6.63, 10.78], [2.06, 6.44, 10.74], [-0.46, 2.31, 10.93], [-1.51, 4.33, 11.0], [4.58, 0.0, 11.01], [6.59, 6.34, 11.06], [4.05, 2.21, 11.23], [1.74, 2.03, 11.23], [6.85, 0.08, 11.32], [-1.33, 7.42, 12.62], [6.58, 3.24, 12.7], [4.05, 5.59, 12.71], [-0.47, 5.26, 12.78], [1.73, 5.68, 12.86], [7.84, 1.36, 12.86], [2.06, 3.47, 12.95], [0.86, 7.84, 13.02], [0.86, 0.81, 13.03], [4.38, 3.38, 13.11], [3.92, 8.64, 14.42], [7.44, 4.46, 14.49], [-2.33, 6.71, 14.5], [3.78, 1.84, 14.65], [4.58, 6.48, 14.74], [1.53, 2.16, 14.74], [-0.73, 2.48, 14.82], [2.33, 6.25, 14.97], [1.73, 8.5, 14.98], [5.25, 4.33, 15.05], [7.84, 0.94, 16.36], [2.19, 3.52, 16.44], [-0.86, 5.12, 16.45], [0.99, 0.85, 16.52], [-1.73, 7.28, 16.61], [4.38, 2.96, 16.61], [0.47, 7.7, 16.69], [5.12, 7.38, 16.76], [5.64, 1.08, 16.77], [1.33, 5.54, 16.85], [5.38, 4.23, 18.16], [1.33, 2.3, 18.23], [8.17, 2.12, 18.24], [2.58, 6.62, 18.4], [4.58, 0.0, 18.48], [-1.53, 4.32, 18.48], [3.53, 2.02, 18.56], [-2.06, 6.52, 18.72], [4.78, 6.34, 18.72], [0.73, 4.41, 18.8], [4.78, 3.09, 20.13], [0.46, 7.57, 20.2], [1.0, 1.28, 20.21], [5.63, 0.93, 20.32], [7.83, 1.37, 20.31], [1.72, 5.69, 20.33], [5.13, 7.79, 20.37], [6.97, 3.56, 20.56], [3.88, 5.09, 20.43], [-1.75, 7.7, 20.58], [0.89, 4.35, 21.97], [4.31, 0.09, 22.01], [3.75, 2.32, 22.01], [6.91, 6.14, 22.15], [1.5, 2.16, 22.24], [4.62, 6.39, 22.16], [2.39, 6.86, 22.24], [8.44, 2.0, 22.37], [-1.28, 4.21, 22.62], [2.14, 0.03, 22.56], [1.86, 5.32, 23.78], [5.3, 7.88, 23.58], [5.09, 0.67, 24.16], [3.99, 4.92, 23.58], [4.37, 2.93, 24.09], [-1.84, 7.39, 24.04], [6.67, 3.17, 24.27], [1.82, 3.02, 24.44], [-0.28, 5.81, 24.29], [7.25, 0.98, 23.88], [-0.05, 6.01, 37.55], [7.8, 0.45, 37.8], [2.3, 0.03, 37.52], [0.5, 1.3, 35.85], [1.71, 6.93, 35.78], [-1.79, 7.24, 35.82], [-0.05, 6.01, 33.93], [8.02, 0.3, 33.95], [2.25, 0.06, 33.91], [0.52, 1.28, 32.1], [1.65, 6.96, 32.1], [-1.79, 7.24, 32.09], [-0.04, 5.98, 30.25], [7.95, 0.36, 30.21], [2.24, 0.05, 30.24], [0.52, 1.31, 28.31], [1.6, 6.99, 28.35], [-1.76, 7.2, 28.33], [-0.05, 5.88, 26.45], [7.85, 0.43, 26.53], [-0.76, 8.66, 26.61], [7.08, 3.13, 37.55], [2.71, 6.21, 37.8], [6.37, 5.79, 37.52], [4.57, 7.06, 35.85], [-0.33, 4.05, 35.78], [5.34, 4.36, 35.82], [7.08, 3.13, 33.93], [2.92, 6.06, 33.95], [6.33, 5.82, 33.91], [4.59, 7.05, 32.1], [-0.38, 4.08, 32.1], [5.34, 4.36, 32.09], [7.1, 3.13, 30.25], [2.86, 6.1, 30.21], [6.33, 5.83, 30.25], [4.55, 7.08, 28.36], [-0.3, 4.0, 28.32], [5.4, 4.39, 28.36], [7.14, 3.17, 26.44], [2.76, 6.23, 26.46], [6.33, 5.84, 26.63], [5.04, 0.25, 37.55], [0.67, 3.33, 37.8], [4.33, 2.91, 37.52], [2.54, 4.18, 35.85], [6.8, 1.16, 35.78], [3.3, 1.48, 35.82], [5.04, 0.25, 33.93], [0.89, 3.18, 33.95], [4.29, 2.94, 33.91], [2.55, 4.16, 32.1], [6.75, 1.2, 32.1], [3.3, 1.47, 32.09], [5.05, 0.23, 30.25], [0.83, 3.22, 30.22], [4.28, 2.94, 30.24], [2.52, 4.18, 28.34], [6.66, 1.27, 28.36], [3.3, 1.41, 28.37], [5.03, 0.24, 26.38], [0.98, 3.19, 26.0], [4.36, 2.87, 26.85]], "largest_force_eV_per_A": 0.015}, "run_times": ["structure search with the learned potential PET-MAD and D3 (163 atoms): 239 s on 16 vCPUs (Intel Xeon).", "r²SCAN+rVV10 potentials and edges of a bulk crystal in our DFT code (40 atoms): 9 s on 16 vCPUs (AMD EPYC).", "HSE06 band edges of a bulk crystal in our DFT code (40 atoms): 12 s on 60 vCPUs (AMD EPYC).", "r²SCAN+rVV10 relaxation of a slab in our DFT code, 5 runs (63 to 163 atoms): 48 to 348 s each on 16 vCPUs (AMD EPYC).", "r²SCAN+rVV10 single point of a slab in our DFT code, 5 runs (63 to 163 atoms): 68 to 350 s each on 16 vCPUs (AMD EPYC, Intel Xeon)."]}